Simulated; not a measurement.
{"material": "Immm Sr₂PdO₃(001) on I4₁/amd Mg₂NF(101)", "family": "junctions of semiconductors and insulators", "design": {"substrate": "Mg2NF", "film": "Sr2PdO3", "fit": 1}, "method": "One abrupt interface between two stoichiometric slabs in vacuum, at 0 K, with the film strained to the substrate. Indices are on the axes of each space group's standard setting. Each crystal was relaxed beforehand in r²SCAN+rVV10 in VASP. The learned potential PET-MAD ranked its faces and endings, and with D3 chose the arrangement, and but for magnetic metals and some other magnets set the film's thinning and inner displacements and each slab's far face, which DFT holds as they are. r²SCAN+rVV10 in our DFT code (PAW, 480 eV, dipole correction) relaxed up to 6 Å on each side of the interface, and the same atoms of each slab alone, for up to three pairs of endings. The values are those of the pair with the highest work of separation less the cost of its two cuts, which is the potential's less what the bare slabs gain in DFT. Band edges are those of the unstrained bulk crystals in HSE06, plus any spin–orbit shift from r²SCAN in VASP, lined up by the atoms' potentials in each slab's middle, and followed to the interface along any field there.", "check_against_measurements": {"summary": "The valence offsets were compared with published measurements on 103 pairs, whatever face was measured, and the conduction offsets on 40, many of them derived from measured gaps. They were 0.91 and 0.93 eV off (root mean square). Half of the valence offsets were within 0.38 eV, but 19 missed by over 1 eV, and the worst by 3.9 eV. Sorted afterwards, those with a face that is said to be made neutral by a partly filled plane, or with a warning of a field, did no better than predicting no change, and those with a gap of over 6 eV were about 1.2 eV off. The work and the dipole are unchecked. About a fifth of the library was added after this comparison: most of its magnets, ordered alloys and semimetals, every crystal of over 24 atoms, and those with Pr, Nd or a noble gas.", "properties": {"valence offset": {"bar": "missed, with a mean error in a change of 0.92 eV, against a bar of 0.35 and 1.76 for predicting no change", "least_change_taken_as_resolved": "0.95 eV"}, "conduction offset": {"bar": "missed, with a mean error in a change of 0.70 eV, against a bar of 0.35 and 1.42 for predicting no change", "least_change_taken_as_resolved": "0.95 eV"}}}, "known_limit": "Our DFT code often warns that a k-mesh, which is shifted off Γ, lacks the crystal's symmetry. For 107 bulk crystals with that warning, the HSE06 gaps were within 0.1 eV of VASP's. Its effect on the slabs is untested.", "warnings": ["Nothing tests how far the two crystals would react in time, or whether this interface could be grown. Other faces, endings or oxygen contents can give very different values."], "substrate": {"formula": "Mg2NF", "space_group": "I4_1/amd", "lattice_lengths_A": [4.156, 4.156, 9.986], "face": "(101)", "cells_in_the_ending": 1, "outer_planes_before_relaxing": "MgF, MgN at 1.0 Å, MgN at 1.8 Å, MgF at 2.8 Å", "on_the_relaxed_bare_face": "each element's outermost atom lies at a depth of 0.0 Å for F, 0.3 Å for Mg and 1.1 Å for N", "hse06_gap_eV": 3.67, "r2scan_rvv10_gap_without_spin_orbit_coupling_eV": 2.93, "spin_orbit_coupling_included": false, "bare_ionisation_energy_eV": 4.45, "bare_electron_affinity_eV": 0.78}, "film": {"formula": "Sr2PdO3", "space_group": "Immm", "lattice_lengths_A": [3.518, 3.992, 12.779], "face": "(001)", "cells_in_the_ending": 1, "outer_planes_before_relaxing": "SrO, PdO at 2.0 Å", "on_the_relaxed_bare_face": "each element's outermost atom lies at a depth of 0.0 Å for O, 0.2 Å for Sr and 2.0 Å for Pd", "note": "The lattice lengths are the unstrained crystal's, and the bare levels the strained film's.", "hse06_gap_eV": 2.03, "r2scan_rvv10_gap_without_spin_orbit_coupling_eV": 0.57, "spin_orbit_coupling_included": true, "bare_ionisation_energy_eV": 4.09, "bare_electron_affinity_eV": 2.06}, "fit": "3 cells of Sr₂PdO₃(001) on 2 of Mg₂NF(101), with [010] along [010], in 45.0 Å² and 152 atoms; the film is strained by +4.1% and +2.5% in the plane and −1.2% along its normal", "values": {"valence_offset_eV": -0.45, "conduction_offset_eV": -2.09, "work_of_separation_J_per_m2": 1.0, "shortest_distance_across_A": 2.02, "interface_dipole_eV": -0.81, "alignment": "staggered (type II), with the lower conduction edge in Sr₂PdO₃ and the higher valence edge in Mg₂NF"}, "standard_errors": {}, "definitions": {"valence_offset_eV": "The film's valence edge less the substrate's.", "conduction_offset_eV": "The film's conduction edge less the substrate's.", "work_of_separation_J_per_m2": "The energy to part the interface into two relaxed slabs, with the film still strained.", "shortest_distance_across_A": "The shortest distance between an atom of the substrate and one of the film.", "interface_dipole_eV": "How far joining raises the film's levels against the substrate's, from where a common vacuum level puts them."}, "search": ["the learned potential PET-MAD, with D3's dispersion, relaxed 32 placings, and has a work of separation of 1.13 J/m² for this one", "Mg₂NF ends, before relaxing and in one cell of its face, in MgF, MgN at 1.0 Å, MgN at 1.8 Å, MgF at 2.8 Å", "Sr₂PdO₃ ends, before relaxing and in one cell of its face, in SrO, PdO at 2.0 Å"], "other_endings": [], "bonding": "shortest distance across 2.02 Å (O–Mg, the film's atom first); contacts within 1.17 times their covalent radii and 0.7 Å of both atoms' shortest: O–Mg 4.4 per nm² at 2.02–2.05 Å, Sr–F 6.7 per nm² at 2.43–2.87 Å, Sr–N 4.4 per nm² at 2.91–3.01 Å, Sr–Mg 2.2 per nm² at 3.39 Å", "structure": {"cell_A": [[4.156, 0.0, 0.0], [0.0, 10.817, 0.0], [0.0, 0.0, 57.6]], "symbols": "F Mg N Mg Mg N Mg F F Mg N Mg Mg N Mg F F Mg N Mg Mg N Mg F F Mg N Mg Mg N Mg F F Mg N Mg Mg N Mg F F Mg N Mg Mg N Mg F F Mg N Mg Mg N Mg F F Mg N Mg Mg N Mg F F Mg N Mg Mg N Mg F F Mg N Mg Mg N Mg F O Sr Pd O Sr O O Sr Pd O Sr O O Sr Pd O Sr O O Sr Pd O Sr O O Sr Pd O Sr O O Sr Pd O Sr O O Sr Pd O Sr O O Sr Pd O Sr O O Sr Pd O Sr O O Sr Pd O Sr O O Sr Pd O Sr O O Sr Pd O Sr O", "substrate_atoms": 80, "positions_from_the_learned_potential_A": [[2.07, 0.21, 7.29], [4.15, 10.81, 7.57], [2.07, 3.57, 8.34], [4.15, 3.29, 8.42], [2.08, 1.61, 8.97], [4.15, 1.27, 9.19], [2.08, 4.71, 10.12], [4.15, 4.35, 10.26], [2.08, 2.09, 11.16], [4.15, 1.78, 11.28], [2.08, 5.23, 12.14], [4.16, 4.89, 12.28], [2.08, 3.26, 12.94], [4.16, 2.92, 13.08], [4.16, 0.96, 13.9], [2.08, 0.62, 14.04], [2.08, 3.72, 15.0], [0.0, 3.38, 15.14], [4.16, 1.42, 15.96], [2.08, 1.08, 16.1], [2.08, 4.86, 16.78], [4.16, 4.52, 16.92], [4.16, 2.56, 17.74], [2.08, 2.21, 17.88], [2.08, 5.32, 18.84], [0.0, 4.98, 18.98], [4.16, 3.01, 19.8], [2.08, 2.67, 19.94], [4.15, 1.05, 20.62], [2.08, 0.73, 20.74], [4.13, 4.12, 21.64], [2.05, 3.77, 21.77], [4.14, 1.6, 22.65], [2.05, 1.25, 22.82], [4.09, 4.65, 23.73], [2.01, 4.27, 23.93], [4.09, 2.67, 24.65], [2.03, 2.28, 24.69], [2.31, 0.29, 25.33], [0.21, 0.21, 25.42], [4.15, 5.62, 7.29], [2.07, 5.4, 7.57], [4.15, 8.98, 8.34], [2.07, 8.7, 8.42], [4.15, 7.02, 8.97], [2.07, 6.67, 9.19], [4.15, 10.12, 10.12], [2.08, 9.76, 10.26], [4.16, 7.5, 11.16], [2.08, 7.19, 11.28], [4.16, 10.64, 12.14], [2.08, 10.3, 12.28], [4.16, 8.67, 12.94], [2.08, 8.33, 13.08], [2.08, 6.37, 13.9], [4.16, 6.03, 14.04], [4.16, 9.13, 15.0], [2.08, 8.79, 15.14], [2.08, 6.82, 15.96], [0.0, 6.48, 16.1], [4.16, 10.27, 16.78], [2.08, 9.93, 16.92], [2.08, 7.96, 17.74], [4.16, 7.62, 17.88], [4.16, 10.73, 18.84], [2.08, 10.39, 18.98], [2.08, 8.42, 19.8], [0.0, 8.08, 19.94], [2.08, 6.45, 20.62], [0.0, 6.1, 20.76], [2.11, 9.6, 21.55], [0.04, 9.32, 21.64], [2.09, 6.94, 22.62], [0.02, 6.57, 22.81], [2.15, 10.06, 23.56], [0.08, 9.76, 23.73], [2.12, 8.09, 24.31], [0.04, 7.86, 24.51], [3.97, 6.06, 25.42], [1.93, 5.77, 25.38], [1.19, 8.78, 50.31], [3.26, 10.55, 50.15], [1.19, 8.78, 48.3], [3.27, 8.72, 48.36], [3.26, 6.94, 46.45], [1.19, 8.77, 46.26], [3.27, 6.97, 44.02], [1.19, 8.75, 43.85], [3.26, 6.98, 41.99], [1.18, 6.92, 42.0], [1.19, 8.75, 40.14], [3.27, 6.97, 39.96], [1.19, 8.77, 37.71], [3.26, 10.55, 37.53], [1.19, 8.78, 35.68], [3.26, 8.72, 35.68], [3.27, 6.94, 33.82], [1.19, 8.77, 33.64], [3.39, 6.97, 31.39], [1.15, 8.77, 31.16], [3.5, 6.8, 29.38], [1.41, 7.01, 29.35], [0.42, 8.89, 27.28], [2.51, 10.33, 27.18], [1.19, 1.57, 50.31], [3.26, 3.34, 50.15], [1.19, 1.57, 48.3], [3.27, 1.51, 48.36], [3.26, 10.55, 46.45], [1.19, 1.56, 46.26], [3.27, 10.58, 44.02], [1.19, 1.54, 43.85], [3.26, 10.58, 41.99], [1.18, 10.52, 42.0], [1.19, 1.54, 40.14], [3.27, 10.57, 39.96], [1.19, 1.56, 37.71], [3.26, 3.34, 37.53], [1.19, 1.57, 35.68], [3.26, 1.51, 35.68], [3.27, 10.55, 33.82], [1.19, 1.56, 33.64], [3.05, 10.57, 31.3], [1.1, 1.51, 31.23], [2.88, 10.49, 29.26], [0.81, 10.68, 29.3], [1.3, 1.78, 27.6], [3.47, 3.25, 27.41], [1.19, 5.18, 50.31], [3.26, 6.94, 50.15], [1.19, 5.17, 48.3], [3.27, 5.12, 48.36], [3.26, 3.34, 46.45], [1.19, 5.17, 46.26], [3.27, 3.36, 44.02], [1.19, 5.14, 43.85], [3.26, 3.37, 41.99], [1.18, 3.31, 42.0], [1.19, 5.14, 40.14], [3.27, 3.36, 39.96], [1.19, 5.17, 37.71], [3.26, 6.95, 37.53], [1.19, 5.17, 35.68], [3.26, 5.12, 35.68], [3.27, 3.34, 33.82], [1.19, 5.17, 33.64], [3.38, 3.4, 31.46], [1.3, 5.16, 31.28], [3.43, 3.36, 29.45], [1.35, 3.35, 29.49], [1.64, 5.12, 27.72], [3.72, 6.53, 27.33]], "relaxed_positions_A": [[2.07, 0.21, 7.29], [4.15, 10.81, 7.57], [2.07, 3.57, 8.34], [4.15, 3.29, 8.42], [2.08, 1.61, 8.97], [4.15, 1.27, 9.19], [2.08, 4.71, 10.12], [4.15, 4.35, 10.26], [2.08, 2.09, 11.16], [4.15, 1.78, 11.28], [2.08, 5.23, 12.14], [4.16, 4.89, 12.28], [2.08, 3.26, 12.94], [4.16, 2.92, 13.08], [4.16, 0.96, 13.9], [2.08, 0.62, 14.04], [2.08, 3.72, 15.0], [0.0, 3.38, 15.14], [4.16, 1.42, 15.96], [2.08, 1.08, 16.1], [2.08, 4.86, 16.78], [4.16, 4.52, 16.92], [4.16, 2.56, 17.74], [2.08, 2.21, 17.88], [2.08, 5.32, 18.84], [0.0, 4.98, 18.98], [4.16, 3.01, 19.8], [2.08, 2.67, 19.94], [4.15, 1.05, 20.62], [2.08, 0.73, 20.75], [4.13, 4.1, 21.64], [2.05, 3.7, 21.82], [4.14, 1.61, 22.67], [2.05, 1.25, 22.82], [4.09, 4.64, 23.75], [2.01, 4.26, 23.95], [4.09, 2.66, 24.61], [2.03, 2.26, 24.73], [2.31, 0.27, 25.34], [0.21, 0.15, 25.47], [4.15, 5.62, 7.29], [2.07, 5.4, 7.57], [4.15, 8.98, 8.34], [2.07, 8.7, 8.42], [4.15, 7.02, 8.97], [2.07, 6.67, 9.19], [4.15, 10.12, 10.12], [2.08, 9.76, 10.26], [4.16, 7.5, 11.16], [2.08, 7.19, 11.28], [4.16, 10.64, 12.14], [2.08, 10.3, 12.28], [4.16, 8.67, 12.94], [2.08, 8.33, 13.08], [2.08, 6.37, 13.9], [4.16, 6.03, 14.04], [4.16, 9.13, 15.0], [2.08, 8.79, 15.14], [2.08, 6.82, 15.96], [0.0, 6.48, 16.1], [4.16, 10.27, 16.78], [2.08, 9.93, 16.92], [2.08, 7.96, 17.74], [4.16, 7.62, 17.88], [4.16, 10.73, 18.84], [2.08, 10.39, 18.98], [2.08, 8.42, 19.8], [0.0, 8.08, 19.94], [2.08, 6.45, 20.62], [0.0, 6.1, 20.78], [2.11, 9.6, 21.55], [0.04, 9.31, 21.66], [2.09, 6.91, 22.66], [0.02, 6.56, 22.82], [2.15, 10.05, 23.58], [0.08, 9.75, 23.73], [2.12, 8.08, 24.31], [0.03, 7.85, 24.55], [3.96, 6.03, 25.43], [1.93, 5.73, 25.42], [1.19, 8.78, 50.35], [3.26, 10.55, 50.19], [1.18, 8.77, 48.34], [3.26, 8.72, 48.39], [3.25, 6.94, 46.48], [1.19, 8.77, 46.3], [3.26, 6.96, 44.06], [1.18, 8.74, 43.88], [3.26, 6.97, 42.03], [1.18, 6.91, 42.03], [1.18, 8.74, 40.17], [3.26, 6.96, 40.0], [1.18, 8.77, 37.75], [3.26, 10.55, 37.57], [1.18, 8.77, 35.71], [3.26, 8.72, 35.72], [3.26, 6.94, 33.86], [1.18, 8.77, 33.68], [3.39, 6.96, 31.43], [1.12, 8.77, 31.2], [3.5, 6.79, 29.42], [1.4, 7.01, 29.43], [0.39, 8.87, 27.25], [2.51, 10.31, 27.23], [1.19, 1.57, 50.35], [3.26, 3.33, 50.19], [1.18, 1.56, 48.34], [3.26, 1.51, 48.39], [3.25, 10.55, 46.48], [1.19, 1.56, 46.3], [3.26, 10.57, 44.06], [1.18, 1.53, 43.88], [3.26, 10.58, 42.03], [1.18, 10.52, 42.03], [1.18, 1.53, 40.17], [3.26, 10.57, 40.0], [1.18, 1.56, 37.75], [3.26, 3.34, 37.57], [1.18, 1.56, 35.71], [3.26, 1.51, 35.72], [3.26, 10.55, 33.86], [1.18, 1.56, 33.68], [3.05, 10.55, 31.34], [1.11, 1.52, 31.27], [2.87, 10.47, 29.29], [0.81, 10.69, 29.36], [1.27, 1.77, 27.59], [3.43, 3.22, 27.49], [1.19, 5.17, 50.35], [3.26, 6.94, 50.19], [1.18, 5.17, 48.34], [3.26, 5.11, 48.39], [3.25, 3.33, 46.48], [1.19, 5.16, 46.3], [3.26, 3.36, 44.06], [1.18, 5.14, 43.88], [3.26, 3.37, 42.03], [1.18, 3.31, 42.03], [1.18, 5.14, 40.17], [3.26, 3.36, 40.0], [1.18, 5.16, 37.75], [3.26, 6.94, 37.57], [1.18, 5.17, 35.71], [3.26, 5.11, 35.72], [3.26, 3.33, 33.86], [1.18, 5.16, 33.68], [3.36, 3.38, 31.52], [1.29, 5.15, 31.32], [3.41, 3.32, 29.5], [1.33, 3.36, 29.53], [1.64, 5.11, 27.75], [3.71, 6.5, 27.38]], "largest_force_eV_per_A": 0.017}, "run_times": ["structure search with the learned potential PET-MAD and D3 (152 atoms): 258 s on 16 vCPUs (AMD EPYC).", "r²SCAN+rVV10 potentials and edges of a bulk crystal in our DFT code, 2 runs (6 to 8 atoms): 4 to 5 s each on 16 vCPUs (AMD EPYC).", "HSE06 band edges of a bulk crystal in our DFT code, 2 runs (6 to 8 atoms): 4 to 12 s each on 16 vCPUs (AMD EPYC).", "r²SCAN+rVV10 relaxation of a slab in our DFT code, 3 runs (72 to 152 atoms): 42 to 840 s each on 16 vCPUs (AMD EPYC, Intel Xeon).", "r²SCAN+rVV10 single point of a slab in our DFT code, 3 runs (72 to 152 atoms): 36 to 218 s each on 16 vCPUs (AMD EPYC, Intel Xeon)."]}